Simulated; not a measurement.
{"formula": "Ag3BS3", "space_group": "C2/c", "property": "band gap", "method": {"name": "HSE06, without phonons or spin–orbit coupling, but for the values that name the coupling", "program": "dft", "known_error": "In our tests on 80 compounds of Cu or Ag, HSE06 missed the measured gap by 0.35 eV on average, and was usually too narrow."}, "notes": ["HSE06's band edges were sought on its k-mesh, at points where the ground state's bands lie at or near their edges, and where its own levels pointed to a narrower gap. So a place that symmetry doesn't fix is usually taken from those bands, and is only rough.", "Coordinates of k are in the reciprocal axes of the conventional cell."], "structure": {"cell": {"a": 11.382, "b": 6.394, "c": 15.301, "beta": 101.56}, "sites": [["Ag", "8f", 0.0756, 0.2477, 0.1404], ["Ag", "8f", 0.0759, 0.1297, 0.9566], ["Ag", "8f", 0.1501, 0.239, 0.7855], ["B", "8f", 0.2312, 0.2294, 0.6258], ["S", "8f", 0.0873, 0.3561, 0.6244], ["S", "8f", 0.129, 0.1402, 0.326], ["S", "8f", 0.2408, 0.037, 0.084]], "relaxed_in": "r²SCAN", "starting_structure": "a guess, made by putting other elements into another crystal's structure, and relaxing or resizing it with learned potentials"}, "values": {"band_gap_eV": 2.11, "gap_type": "indirect", "valence_top_at": "near k = (0, 0.6, 0)", "conduction_bottom_at": "Γ", "least_direct_gap_eV": 2.35, "least_direct_gap_at": "Γ", "band_gap_with_spin_orbit_eV": 2.1}, "ground_state": {"method": "r²SCAN", "program": "dft", "energy_above_hull_meV_per_atom": 0, "band_gap_eV": 1.46, "magnetic_order": "none"}, "notes_on_the_results": {"notes": ["The gap with spin–orbit coupling is HSE06's, less the 0.01 eV that the coupling takes from the gap in r²SCAN on this structure."]}, "run_times": {"this_property": ["HSE06 single point with band energies (28 atoms, 30 k-points, bands at 7 k-points): 51 s on 32 vCPUs (AMD EPYC).", "r²SCAN+SOC single point with band energies (28 atoms, 24 k-points, with a search for the band edges over many further k-points): 38 s on 16 vCPUs (AMD EPYC).", "Together these used 37 vCPU-minutes.", "Of these, the runs added for a study of the band edges with spin–orbit coupling (methods run: r²SCAN+SOC) used 10 vCPU-minutes.", "A calculation may also rest on runs that weren't added for it."]}}